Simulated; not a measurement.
{"property": "cleavage with guests", "host": "NiAl", "host_structure": "B2", "plane": "(1 1 0)", "guest": "Ta on Al sites", "coverage": "2.16 per nm², which is 1 in 4 of the plane's own cells", "series": ["The cleavage of B2 NiAl on (1 1 0), with guests on Al sites, 1 in 4 cells", "The cleavage of B2 NiAl on (1 1 0), with Ta on Al sites"], "definition": "The guests lie in an ordered sheet at the cut. The work of separation is the energy to part the crystal at a cut, per unit area, and so is the sum of the two new faces' energies. The rigid one moves the two sides apart with no atom relaxed, and the traction is its slope with the opening. The relaxed work's change for each guest is the guest's energy on the new face less that in the crystal, which is the segregation energy in Rice and Wang's theory of embrittlement. A negative one weakens the crystal. The number of guests is fixed, as in a fast fracture, and every cell is neutral. The relaxed work takes them from their lowest form in the crystal to their lowest on a face, and the rigid one parts the crystal as it has relaxed around them. The rigid values are those of one cut. The cut one layer further along, or one that leaves the guests on the other half, can be weaker. Other defects of the same atoms in the crystal, such as an interstitial guest beside a vacancy, weren't searched, and may be lower. The z axis is the plane's normal, so a slab's upper face is (1 1 0).", "method": "r²SCAN in VASP 6.6.1 (a patched build), on 56 sites that are 14.2 Å thick, in a cell of 7.01 × 7.01 Å at 71°, with about 12.5 Å of vacuum once they're apart. The learned potential PET-MAD ranked the plane's cuts, of which r²SCAN's lowest was taken, and searched the clean faces for a reconstruction in this cell. It then relaxed the guest from the faces' outermost Al sites, and from each sort of Al site in the crystal, in 22 relaxations. r²SCAN relaxed the lowest forms, and every value and structure here is DFT's. In the crystal the plane's lattice and the cell's lean were held, and its height relaxed on the coarser mesh, so the traction at no opening isn't quite zero. Moments were tried with the guest in the crystal and on a face. In the guest's relaxations, the host's own atoms were given moments only on a face whose clean form has some. Proposed forms in which a layer peels off were left out, since in a metastable crystal they begin another phase. So were clean faces on which the search's heat or hard shakes had put an atom on another element's site, or sunk one metal below another, which takes diffusion. The slab's middle, with 8 of its atoms, was held as in the crystal. The rest was relaxed on 15 k-points, and the energy is on 36 k-points, with Methfessel–Paxton smearing of 0.2 eV and, where its faces differ, a dipole correction. A relaxation had that only if the slab has a gap and its two vacuum levels differ by over 1 eV. The closed cell has the same points in the plane, and its cut was opened by lengthening its third vector, with fewer points along that as it opens, which can move the curve's tail by up to 3% of the work. All values are from plane waves to 600 eV and the PAW datasets Ni_sv_GW, Al and Ta_sv_GW. Stresses were corrected for the basis's Pulay stress. Moments, parallel on each face, were tried on any d elements among the atoms that lose bonds. A magnetic state is given if it's over 4 meV lower, so where moments are just setting in, a traction can be too high by a few per cent of the peak. PBEsol, RPBE and r²SCAN+rVV10 repeated the key energies, and the traction at r²SCAN's peak, as single points on its structures, strained to their own lattices, but for r²SCAN+rVV10, which is on r²SCAN's. The other functionals had the starting moments of r²SCAN's magnetic states, and tried no others. Bader's charges are from critic2. Neighbours are listed out to 3.02 Å, or to 1.22 times the nearest one's distance if that is more, and gaps are those on the k-mesh. There is no spin–orbit coupling, zero-point motion or temperature.", "known_errors": "Values of this sort haven't been checked against measurements. In a few tests, a finer k-mesh, a thicker slab or single points in a second code, our DFT code, moved a guest's change in the relaxed work by about 0.01 eV, or under 1% of its cell's work. A harder search of 9 random cases moved none by over 0.01 eV. Those forms are included, but a face, or a guest on a site, may have a lower one too. The changes in the rigid work and the traction depend far more on the guest's form, and on how it lies to the cut: with N in AlN, two equally low forms give the first as 0.0 and −1.0 eV. ", "change_in_the_relaxed_work_eV_per_guest": {"r2SCAN": 0.02, "PBEsol": 0.11, "RPBE": 0.11, "r2SCAN+rVV10": 0.08}, "agreement_on_that_change": "A method is within 0.03 eV of zero, so the sign is unsure. The methods span 0.09 eV, or 112% of their mean size.", "change_in_the_relaxed_work_percent": {"r2SCAN": 0.2, "PBEsol": 1.0, "RPBE": 1.3, "r2SCAN+rVV10": 0.7}, "change_in_the_rigid_work_eV_per_guest": {"r2SCAN": 0.08, "PBEsol": 0.16, "RPBE": 0.16, "r2SCAN+rVV10": 0.14}, "change_in_the_peak_traction_percent": {"r2SCAN": 0.5, "PBEsol": 0.9, "RPBE": 1.7, "r2SCAN+rVV10": 1.9}, "agreement_on_the_traction's_change": "A method is within 1.5 percentage points of zero, so the sign is unsure. The methods span 1.4 percentage points, or 112% of their mean size.", "relaxed_work_of_separation_J_per_m2": {"with_guests": {"r2SCAN": 3.56, "PBEsol": 3.66, "RPBE": 2.91, "r2SCAN+rVV10": 4.06}, "clean": {"r2SCAN": 3.55, "PBEsol": 3.62, "RPBE": 2.88, "r2SCAN+rVV10": 4.03}}, "peak_traction_GPa": {"with_guests": {"r2SCAN": 28.1, "PBEsol": 27.2, "RPBE": 23.2, "r2SCAN+rVV10": 29.6}, "clean": {"r2SCAN": 28.0, "PBEsol": 27.0, "RPBE": 22.9, "r2SCAN+rVV10": 29.0}}, "cut": {"bonds_broken_in_the_cell": "16 Ni–Al of 2.48 Å, 8 Ni–Ni of 2.86 Å, 8 Al–Al of 2.86 Å", "outermost_atoms": "4 Ni + 4 Al on both faces", "gap_between_its_atomic_planes_ang": 2.02}, "perfect_crystal_r2SCAN": {"space_group": "Pm-3m (221)", "conventional_cell_to_which_the_indices_refer": {"a_ang": 2.86}, "atoms": [{"element": "Ni", "neighbours_ang": "8 Al at 2.477, 6 Ni at 2.860", "bader_charge_e": -1.86}, {"element": "Al", "neighbours_ang": "8 Ni at 2.477, 6 Al at 2.860", "bader_charge_e": 1.86}]}, "guest_in_the_crystal_r2SCAN": {"distance_from_the_cut's_middle_ang": 1.03, "neighbours_ang": "4 Ni at 2.488, 4 Ni at 2.509, 2 Al at 2.882, 4 Al at 2.906", "bader_charge_e": 1.13, "expansion_along_the_normal_ang": 0.07, "starts_on_the_coarser_mesh": [{"start": "one of the search's", "ended": "as the one given"}], "structure": {"cell_ang": [[5.721, -4.045, 0.0], [5.721, 4.045, 0.0], [0.0, -2.023, 14.23]], "atoms_ang": ["Ni 0.006 2.023 1.037", "Al -1.430 0.026 1.045", "Ni 0.002 4.044 3.075", "Al -1.430 2.020 3.060", "Ni -0.002 6.067 5.080", "Al -1.430 4.042 5.090", "Ni -0.003 8.095 7.105", "Al -1.430 6.071 7.108", "Ni 0.005 10.117 9.133", "Al -1.430 8.093 9.137", "Ni 0.007 12.132 11.157", "Al -1.430 10.087 11.153", "Ni 0.011 14.163 13.213", "Ni 2.853 2.027 1.040", "Al 1.433 0.002 1.030", "Ni 2.856 4.041 3.065", "Al 1.420 2.021 3.071", "Ni 2.864 6.063 5.092", "Al 1.429 4.043 5.092", "Ni 2.863 8.091 7.118", "Al 1.429 6.070 7.106", "Ni 2.858 10.114 9.123", "Al 1.420 8.093 9.127", "Ni 2.854 12.135 11.160", "Al 1.433 10.112 11.167", "Ni 2.849 14.153 13.215", "Al 1.452 12.136 13.214", "Ni 5.728 2.027 1.040", "Al 4.291 -0.024 1.047", "Ni 5.726 4.041 3.065", "Al 4.291 2.021 3.058", "Ni 5.718 6.063 5.092", "Al 4.291 4.045 5.081", "Ni 5.719 8.091 7.118", "Al 4.291 6.068 7.116", "Ni 5.723 10.114 9.123", "Al 4.291 8.092 9.139", "Ni 5.727 12.135 11.160", "Al 4.291 10.137 11.150", "Ni 5.732 14.153 13.215", "Al 4.291 12.136 13.214", "Ni 8.575 2.023 1.037", "Al 7.149 0.002 1.030", "Ni 8.579 4.044 3.075", "Al 7.162 2.021 3.071", "Ni 8.583 6.067 5.080", "Al 7.152 4.043 5.092", "Ni 8.585 8.095 7.105", "Al 7.152 6.070 7.106", "Ni 8.577 10.117 9.133", "Al 7.162 8.093 9.127", "Ni 8.574 12.132 11.157", "Al 7.149 10.112 11.167", "Ni 8.570 14.163 13.213", "Al 7.129 12.136 13.214", "Ta -1.430 12.136 13.214"]}}, "guest_on_a_face_r2SCAN": {"face": "upper", "height_over_the_host's_outermost_atom_ang": 0.0, "neighbours_ang": "4 Ni at 2.496, 2 Ni at 2.517, 2 Al at 2.881, 2 Al at 2.980", "bader_charge_e": 1.02, "work_function_eV": {"upper_face": 4.62, "lower_face": 4.84}, "starts_on_the_coarser_mesh": [{"start": "one of the search's", "ended": "as the one given"}], "structure": {"cell_ang": [[5.721, -4.045, 0.0], [5.721, 4.045, 0.0], [0.0, 0.0, 24.6]], "atoms_ang": ["Ni 0.001 2.020 6.357", "Al -1.430 0.000 6.177", "Ni 0.001 4.045 8.303", "Al -1.430 2.024 8.262", "Ni -0.001 6.074 10.280", "Al -1.430 4.045 10.302", "Ni 0.000 8.091 12.318", "Al -1.430 6.068 12.318", "Ni -0.004 10.102 14.344", "Al -1.430 8.091 14.352", "Ni -0.042 12.136 16.434", "Al -1.430 10.076 16.380", "Ni 0.023 14.153 18.304", "Ni 2.858 2.025 6.357", "Al 1.432 0.000 6.174", "Ni 2.858 4.045 8.298", "Al 1.430 2.023 8.263", "Ni 2.860 6.062 10.280", "Al 1.428 4.045 10.302", "Ni 2.860 8.091 12.318", "Al 1.430 6.068 12.318", "Ni 2.864 10.125 14.344", "Al 1.439 8.091 14.338", "Ni 2.812 12.136 16.351", "Al 1.430 10.113 16.356", "Ni 2.837 14.164 18.304", "Al 1.450 12.136 18.529", "Ni 5.722 2.025 6.357", "Al 4.290 0.000 6.182", "Ni 5.722 4.045 8.298", "Al 4.290 2.021 8.262", "Ni 5.720 6.062 10.280", "Al 4.290 4.045 10.301", "Ni 5.721 8.091 12.318", "Al 4.290 6.068 12.318", "Ni 5.716 10.125 14.344", "Al 4.290 8.091 14.359", "Ni 5.769 12.136 16.351", "Al 4.290 10.150 16.380", "Ni 5.744 14.164 18.304", "Al 4.290 12.136 18.459", "Ni 8.579 2.020 6.357", "Al 7.149 0.000 6.174", "Ni 8.579 4.045 8.303", "Al 7.151 2.023 8.263", "Ni 8.581 6.074 10.280", "Al 7.153 4.045 10.302", "Ni 8.581 8.091 12.318", "Al 7.151 6.068 12.318", "Ni 8.585 10.102 14.344", "Al 7.141 8.091 14.338", "Ni 8.623 12.136 16.434", "Al 7.151 10.113 16.356", "Ni 8.558 14.153 18.304", "Al 7.130 12.136 18.529", "Ta -1.430 12.136 18.533"]}}, "clean_slab_r2SCAN": {"work_function_eV": 4.87, "largest_move_from_the_crystal's_sites_ang": 0.11}, "rigid_opening_with_guests_r2SCAN": {"columns": ["opening_ang", "energy_J_per_m2", "traction_GPa"], "rows": ["0 | 0.0 | -0.34", "0.25 | 0.313 | 21.6", "0.45 | 0.816 | 27.6", "0.53 | 1.04 | 28.1", "0.65 | 1.375 | 27.3", "0.9 | 2.026 | 23.7", "1.4 | 2.948 | 13.2", "2.2 | 3.516 | 3.72", "apart | 3.772 | –"]}, "rigid_opening_clean_r2SCAN": {"columns": ["opening_ang", "energy_J_per_m2", "traction_GPa"], "rows": ["0 | 0.0 | 0.17", "0.25 | 0.322 | 21.9", "0.45 | 0.831 | 27.7", "0.52 | 1.025 | 28.0", "0.65 | 1.386 | 27.3", "0.9 | 2.027 | 23.4", "1.4 | 2.935 | 13.7", "2.2 | 3.5 | 3.41", "apart | 3.744 | –"]}, "run_times": ["r²SCAN relaxation of the crystal, in VASP (2 atoms): 230 s on 16 vCPUs (AMD EPYC).", "a search of cuts and their faces on the learned potential PET-MAD (14 atoms): 77 s on 16 vCPUs (AMD EPYC).", "r²SCAN relaxation of a slab, in VASP (14 atoms): 1,736 s on 16 vCPUs (AMD EPYC).", "r²SCAN trial of moments, in VASP (14 atoms): 523 s on 16 vCPUs (AMD EPYC).", "r²SCAN relaxation of a slab, from a shake, in VASP (14 atoms): 1,610 s on 16 vCPUs (AMD EPYC).", "a search of faces in a wider cell on the learned potential PET-MAD (56 atoms): 253 s on 16 vCPUs (Intel Xeon).", "r²SCAN relaxation of a slab, in VASP, 3 runs (56 atoms): 1,291 to 3,708 s each on 32 vCPUs (AMD EPYC).", "r²SCAN trial of moments, in VASP, 3 runs (56 atoms): 3,025 to 5,514 s each on 32 vCPUs (AMD EPYC, Intel Xeon).", "r²SCAN relaxation of a slab, from a shake, in VASP (56 atoms): 6,139 s on 32 vCPUs (AMD EPYC).", "a search of a guest's sites on the learned potential PET-MAD (56 atoms): 87 s on 16 vCPUs (Intel Xeon).", "r²SCAN single point of the closed cell, in VASP, 3 runs (56 atoms): 1,421 to 3,424 s each on 32 vCPUs (AMD EPYC).", "r²SCAN single point of a slab, in VASP, 4 runs (56 atoms): 3,327 to 10,838 s each on 32 vCPUs (AMD EPYC, Intel Xeon).", "r²SCAN single point of a partly opened cut, in VASP, 14 runs (56 atoms): 2,170 to 10,158 s each on 32 vCPUs (AMD EPYC, Intel Xeon).", "PBEsol relaxation of the crystal, in VASP (2 atoms): 21 s on 16 vCPUs (AMD EPYC).", "PBEsol single point of the closed cell, in VASP, 2 runs (56 atoms): 2,597 to 3,093 s each on 32 vCPUs (AMD EPYC, Intel Xeon).", "PBEsol single point of a slab, in VASP, 4 runs (56 atoms): 1,531 to 5,820 s each on 32 vCPUs (AMD EPYC, Intel Xeon).", "PBEsol single point of a partly opened cut, in VASP, 2 runs (56 atoms): 1,914 to 2,885 s each on 32 vCPUs (AMD EPYC).", "RPBE relaxation of the crystal, in VASP (2 atoms): 35 s on 16 vCPUs (AMD EPYC).", "RPBE single point of the closed cell, in VASP, 2 runs (56 atoms): 1,835 to 5,726 s each on 32 vCPUs (AMD EPYC, Intel Xeon).", "RPBE single point of a slab, in VASP, 4 runs (56 atoms): 2,106 to 2,996 s each on 32 vCPUs (AMD EPYC).", "RPBE single point of a partly opened cut, in VASP, 2 runs (56 atoms): 2,249 to 4,336 s each on 32 vCPUs (AMD EPYC, Intel Xeon).", "r²SCAN+rVV10 single point of the closed cell, in VASP, 2 runs (56 atoms): 1,613 to 2,922 s each on 32 vCPUs (AMD EPYC).", "r²SCAN+rVV10 single point of a slab, in VASP, 4 runs (56 atoms): 2,456 to 4,619 s each on 32 vCPUs (AMD EPYC).", "r²SCAN+rVV10 single point of a partly opened cut, in VASP, 2 runs (56 atoms): 2,231 to 4,162 s each on 32 vCPUs (AMD EPYC).", "r²SCAN relaxation of the crystal with its guest, in VASP (56 atoms): 3,169 s on 32 vCPUs (AMD EPYC)."]}